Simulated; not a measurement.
{"material": "P-6m2 MoC(10-10) on C2/m As₂Te₃(100)", "family": "metals on semiconductors and insulators", "design": {"substrate": "As2Te3", "film": "MoC", "fit": 1}, "method": "One abrupt interface between two stoichiometric slabs in vacuum, at 0 K, with the film strained to the substrate. Indices are on the axes of each space group's standard setting. Each crystal was relaxed beforehand in r²SCAN+rVV10 in VASP. The learned potential PET-MAD ranked its faces and endings, and with D3 chose the arrangement, and but for magnetic metals and some other magnets set the film's thinning and inner displacements and each slab's far face, which DFT holds as they are. r²SCAN+rVV10 in our DFT code (PAW, 480 eV, dipole correction) relaxed up to 6 Å on each side of the interface, and the same atoms of each slab alone, for up to three pairs of endings. The values are those of the pair with the highest work of separation less the cost of its two cuts, which is the potential's less what the bare slabs gain in DFT. Band edges are those of the unstrained bulk crystals in HSE06, plus any spin–orbit shift from r²SCAN in VASP, lined up by the atoms' potentials in each slab's middle, and followed to the interface along any field there.", "check_against_measurements": {"summary": "The barriers were compared with published measurements on 249 pairs, whatever face was measured and with a pair's two barriers related by its measured gap, and were 0.45 eV off for electrons and 0.53 for holes (root mean square), with the largest misses on wide gaps. Their differences between two substrates under one metal beat predicting none, though for electrons only narrowly without the gaps of over 5 eV, but those between two metals on one substrate didn't: they were 0.44 eV off against 0.38, though 70% of those measured at 0.2 eV or more had the right sign. The works were compared with those of 62 pairs, mostly from liquid drops on ceramics or glass and then raised by 28% (the median by which the solid metals' calculated surface energies exceed their liquids' measured surface tensions), and were 0.76 J/m² too high on average, most of all on nitrides, SiC and diamond, and their differences were worse than predicting none (1.04 against 0.54 J/m²). The dipole is unchecked. Where two metals' barriers were calculated to differ by 0.65 eV or more, the measured difference was typically a third of that, so a ranking of metals is the calculation's, and may not hold in real contacts. The 25 electron barriers that were calculated at 0.6 eV or less, with 1.5 eV or more for holes, were 0.5 eV too low on average. About a fifth of the library was added after this comparison: most of its magnets, ordered alloys and semimetals, every crystal of over 24 atoms, and those with Pr, Nd or a noble gas. Eleven electron barriers with those metals, seven of them Cr's, were then 0.77 eV off, or 0.43 without Cr on BN, which was 2.2 eV too low. Three more were stopped unfinished.", "properties": {"electron barrier": {"bar": "missed, with an error in a change of substrate of 0.63 eV, against a bar of 0.40 and 1.31 for predicting no change", "least_change_taken_as_resolved": "0.65 eV"}, "hole barrier": {"bar": "missed, with an error in a change of substrate of 0.80 eV, against a bar of 0.40 and 1.71 for predicting no change", "least_change_taken_as_resolved": "0.8 eV"}}, "failed": {"a barrier's change between two metals on one substrate": "an error of 0.44 eV, against a bar of 0.40 and 0.38 for predicting no change", "work of separation": "an error in a change of 1.04 J/m², against a bar of 0.45 and 0.54 for predicting no change"}}, "known_limit": "Against measurements of liquid metals on crystals with a gap, this method's works of separation did worse than predicting no change. They are those of ideal, clean faces, and can be many times the measured ones, above all on diamond, SiC and nitrides. Our DFT code often warns that a k-mesh, which is shifted off Γ, lacks the crystal's symmetry. For 107 bulk crystals with that warning, the HSE06 gaps were within 0.1 eV of VASP's. Its effect on the slabs is untested.", "warnings": ["Spin–orbit coupling may close or invert As₂Te₃'s gap, which these edges don't allow for, so they may be out by a few tenths of an eV.", "Nothing tests how far the two crystals would react in time, or whether this interface could be grown. Other faces, endings or oxygen contents can give very different values."], "caution": "Some of these results are doubtful; see the notes after them.", "substrate": {"formula": "As2Te3", "space_group": "C2/m", "lattice_lengths_A": [14.653, 4.022, 10.022], "face": "(100)", "cells_in_the_ending": 1, "outer_planes_before_relaxing": "Te, AsTe at 1.3 Å, AsTe at 2.6 Å", "on_the_relaxed_bare_face": "each element's outermost atom lies at a depth of 0.0 Å for Te and 1.2 Å for As", "hse06_gap_eV": 0.67, "r2scan_rvv10_gap_without_spin_orbit_coupling_eV": 0.57, "spin_orbit_coupling_included": true, "bare_ionisation_energy_eV": 4.88, "bare_electron_affinity_eV": 4.22}, "film": {"formula": "MoC", "space_group": "P-6m2", "lattice_lengths_A": [2.909, 2.909, 2.82], "face": "(10-10)", "cells_in_the_ending": 1, "outer_planes_before_relaxing": "C, Mo at 0.8 Å, C at 2.5 Å", "on_the_relaxed_bare_face": "each element's outermost atom lies at a depth of 0.0 Å for C and 0.6 Å for Mo", "note": "The lattice lengths are the unstrained crystal's, and the bare levels the strained film's.", "bare_work_function_eV": 5.45}, "fit": "10 cells of MoC(10-10) on 2 of As₂Te₃(100), with [1-213] along [010], in 80.6 Å² and 180 atoms; the film is strained by +0.7% and −2.4% in the plane and +0.5% along its normal", "values": {"electron_barrier_eV": 0.42, "hole_barrier_eV": 0.24, "work_of_separation_J_per_m2": 0.78, "shortest_distance_across_A": 1.88, "interface_dipole_eV": 0.81}, "standard_errors": {}, "definitions": {"electron_barrier_eV": "The substrate's conduction edge less the Fermi level.", "hole_barrier_eV": "The Fermi level less the substrate's valence edge.", "work_of_separation_J_per_m2": "The energy to part the interface into two relaxed slabs, with the film still strained.", "shortest_distance_across_A": "The shortest distance between an atom of the substrate and one of the film.", "interface_dipole_eV": "How far joining raises the film's levels against the substrate's, from where a common vacuum level puts them."}, "search": ["the learned potential PET-MAD, with D3's dispersion, relaxed 32 placings, and has a work of separation of 0.72 J/m² for this one", "As₂Te₃ ends, before relaxing and in one cell of its face, in Te, AsTe at 1.3 Å, AsTe at 2.6 Å", "MoC ends, before relaxing and in one cell of its face, in C, Mo at 0.8 Å, C at 2.5 Å"], "other_endings": [], "bonding": "shortest distance across 1.88 Å (C–As, the film's atom first); contacts within 1.17 times their covalent radii and 0.7 Å of both atoms' shortest: C–As 1.2 per nm² at 1.88 Å, C–Te 2.5 per nm² at 2.13–2.17 Å", "structure": {"cell_A": [[4.022, 0.0, 0.0], [0.0, 20.045, 0.0], [0.0, 0.0, 56.0]], "symbols": "Te As Te As Te Te As Te As Te Te As Te As Te Te As Te As Te Te As Te As Te Te As Te As Te Te As Te As Te Te As Te As Te Te As Te As Te Te As Te As Te Te As Te As Te Te As Te As Te Te As Te As Te Te As Te As Te Te As Te As Te Te As Te As Te Mo C Mo C Mo C Mo C Mo C Mo C Mo C Mo C Mo C Mo C Mo C Mo C Mo C Mo C Mo C Mo C Mo C Mo C Mo C Mo C Mo C Mo C Mo C Mo C Mo C Mo C Mo C Mo C Mo C Mo C Mo C Mo C Mo C Mo C Mo C Mo C Mo C Mo C Mo C Mo C Mo C Mo C Mo C Mo C Mo C Mo C Mo C Mo C Mo C Mo C", "substrate_atoms": 80, "positions_from_the_learned_potential_A": [[2.01, 5.13, 7.51], [4.02, 6.5, 8.71], [4.01, 1.83, 8.93], [2.0, 3.48, 10.05], [2.0, 8.78, 10.36], [4.02, 5.36, 11.08], [4.01, 0.61, 11.39], [2.0, 2.27, 12.51], [2.01, 7.55, 12.68], [0.0, 8.96, 13.89], [4.02, 4.61, 14.88], [2.01, 6.02, 16.09], [2.01, 1.3, 16.26], [4.02, 2.95, 17.37], [4.02, 8.18, 17.64], [2.01, 4.8, 18.43], [2.01, 0.01, 18.7], [4.02, 1.66, 19.81], [4.02, 6.96, 19.99], [2.01, 8.37, 21.19], [2.01, 4.02, 22.18], [0.0, 5.43, 23.39], [4.02, 0.71, 23.57], [2.01, 2.36, 24.68], [2.01, 7.59, 24.95], [4.02, 4.21, 25.73], [0.0, 9.44, 26.0], [2.01, 1.07, 27.11], [2.01, 6.37, 27.29], [0.0, 7.78, 28.5], [4.02, 3.43, 29.49], [2.04, 4.95, 30.61], [1.97, 0.09, 30.84], [4.0, 1.87, 31.96], [3.96, 6.74, 32.33], [1.94, 3.62, 32.88], [2.0, 8.6, 33.13], [0.05, 0.67, 34.48], [3.42, 4.5, 35.79], [1.38, 6.37, 35.54], [2.01, 15.15, 7.51], [4.02, 16.53, 8.71], [4.01, 11.85, 8.93], [2.0, 13.51, 10.05], [2.0, 18.8, 10.36], [4.02, 15.39, 11.08], [4.01, 10.63, 11.39], [2.0, 12.29, 12.51], [2.01, 17.58, 12.68], [0.0, 18.98, 13.89], [4.02, 14.64, 14.88], [2.01, 16.04, 16.09], [2.01, 11.32, 16.26], [4.02, 12.97, 17.37], [4.02, 18.2, 17.64], [2.01, 14.82, 18.43], [2.01, 10.03, 18.7], [4.02, 11.68, 19.81], [4.02, 16.98, 19.99], [2.01, 18.39, 21.19], [2.01, 14.05, 22.18], [0.0, 15.45, 23.39], [4.02, 10.73, 23.57], [2.01, 12.38, 24.68], [2.01, 17.61, 24.95], [4.02, 14.23, 25.73], [0.0, 19.46, 26.0], [2.01, 11.09, 27.11], [2.01, 16.39, 27.29], [0.0, 17.8, 28.5], [4.02, 13.45, 29.49], [2.01, 14.76, 30.77], [2.03, 10.06, 30.91], [4.01, 11.63, 32.19], [0.05, 17.05, 32.35], [2.06, 13.56, 33.19], [2.04, 19.11, 33.28], [3.95, 10.33, 34.49], [0.09, 15.58, 34.45], [2.22, 17.31, 35.9], [1.31, 4.51, 48.49], [1.31, 6.51, 47.77], [0.3, 5.52, 46.05], [0.3, 7.52, 45.19], [1.31, 4.51, 43.51], [1.31, 6.51, 42.66], [0.31, 5.51, 41.0], [0.32, 7.52, 40.17], [3.34, 6.57, 38.5], [1.33, 6.51, 37.69], [1.31, 8.52, 48.49], [1.31, 10.52, 47.77], [0.3, 9.52, 46.05], [0.3, 11.53, 45.19], [1.31, 8.52, 43.51], [1.31, 10.52, 42.66], [0.32, 9.52, 40.99], [0.31, 11.52, 40.16], [3.33, 10.52, 38.44], [1.31, 10.52, 37.85], [3.32, 6.52, 48.49], [3.32, 8.52, 47.77], [2.31, 7.52, 46.05], [2.31, 9.52, 45.19], [3.32, 6.52, 43.51], [3.32, 8.52, 42.66], [2.33, 7.52, 40.99], [2.33, 9.53, 40.16], [1.33, 8.56, 38.47], [3.33, 8.51, 37.84], [1.31, 12.53, 48.49], [1.31, 14.53, 47.77], [0.3, 13.53, 46.05], [0.3, 15.53, 45.19], [1.31, 12.53, 43.51], [1.31, 14.53, 42.66], [0.3, 13.54, 40.98], [0.27, 15.54, 40.15], [3.3, 14.51, 38.41], [1.29, 14.53, 37.84], [3.32, 10.52, 48.49], [3.32, 12.53, 47.77], [2.31, 11.53, 46.05], [2.31, 13.53, 45.19], [3.32, 10.53, 43.51], [3.32, 12.53, 42.66], [2.32, 11.53, 40.99], [2.3, 13.53, 40.16], [1.31, 12.53, 38.45], [3.32, 12.53, 37.89], [1.31, 16.54, 48.49], [1.31, 18.54, 47.77], [0.3, 17.54, 46.05], [0.3, 19.54, 45.19], [1.31, 16.54, 43.51], [1.31, 18.54, 42.66], [0.3, 17.54, 40.99], [0.31, 19.54, 40.15], [3.32, 18.57, 38.48], [1.32, 18.52, 37.71], [3.32, 14.53, 48.49], [3.32, 16.54, 47.77], [2.31, 15.54, 46.05], [2.31, 17.54, 45.19], [3.32, 14.54, 43.51], [3.32, 16.54, 42.66], [2.3, 15.54, 40.98], [2.3, 17.54, 40.16], [1.28, 16.53, 38.47], [3.25, 16.57, 37.7], [1.31, 0.5, 48.49], [1.31, 2.5, 47.77], [0.3, 1.51, 46.05], [0.3, 3.51, 45.19], [1.31, 0.5, 43.51], [1.31, 2.51, 42.66], [0.3, 1.5, 40.98], [0.3, 3.51, 40.16], [3.32, 2.48, 38.47], [1.32, 2.51, 37.83], [3.32, 18.54, 48.49], [3.32, 0.5, 47.77], [2.31, 19.55, 46.05], [2.31, 1.5, 45.19], [3.32, 18.55, 43.51], [3.32, 0.5, 42.66], [2.31, 19.55, 40.99], [2.31, 1.49, 40.15], [1.31, 0.52, 38.42], [3.31, 0.5, 37.84], [3.32, 2.51, 48.49], [3.32, 4.51, 47.77], [2.31, 3.51, 46.05], [2.31, 5.51, 45.19], [3.32, 2.51, 43.51], [3.32, 4.51, 42.66], [2.32, 3.51, 40.99], [2.32, 5.51, 40.16], [1.32, 4.48, 38.49], [3.35, 4.55, 37.69]], "relaxed_positions_A": [[2.01, 5.13, 7.51], [4.02, 6.5, 8.71], [4.01, 1.83, 8.93], [2.0, 3.48, 10.05], [2.0, 8.78, 10.36], [4.02, 5.36, 11.08], [4.01, 0.61, 11.39], [2.0, 2.27, 12.51], [2.01, 7.55, 12.68], [0.0, 8.96, 13.89], [4.02, 4.61, 14.88], [2.01, 6.02, 16.09], [2.01, 1.3, 16.26], [4.02, 2.95, 17.37], [4.02, 8.18, 17.64], [2.01, 4.8, 18.43], [2.01, 0.01, 18.7], [4.02, 1.66, 19.81], [4.02, 6.96, 19.99], [2.01, 8.37, 21.19], [2.01, 4.02, 22.18], [0.0, 5.43, 23.39], [4.02, 0.71, 23.57], [2.01, 2.36, 24.68], [2.01, 7.59, 24.95], [4.02, 4.21, 25.73], [0.0, 9.44, 26.0], [2.01, 1.07, 27.11], [2.01, 6.37, 27.29], [0.0, 7.78, 28.5], [4.02, 3.43, 29.49], [2.03, 4.9, 30.66], [1.99, 0.07, 30.79], [4.03, 1.83, 31.9], [4.03, 6.78, 32.32], [1.97, 3.55, 32.91], [2.1, 8.6, 33.17], [0.01, 0.57, 34.38], [3.25, 4.47, 35.86], [1.23, 6.45, 35.59], [2.01, 15.15, 7.51], [4.02, 16.53, 8.71], [4.01, 11.85, 8.93], [2.0, 13.51, 10.05], [2.0, 18.8, 10.36], [4.02, 15.39, 11.08], [4.01, 10.63, 11.39], [2.0, 12.29, 12.51], [2.01, 17.58, 12.68], [0.0, 18.98, 13.89], [4.02, 14.64, 14.88], [2.01, 16.04, 16.09], [2.01, 11.32, 16.26], [4.02, 12.97, 17.37], [4.02, 18.2, 17.64], [2.01, 14.82, 18.43], [2.01, 10.03, 18.7], [4.02, 11.68, 19.81], [4.02, 16.98, 19.99], [2.01, 18.39, 21.19], [2.01, 14.05, 22.18], [0.0, 15.45, 23.39], [4.02, 10.73, 23.57], [2.01, 12.38, 24.68], [2.01, 17.61, 24.95], [4.02, 14.23, 25.73], [0.0, 19.46, 26.0], [2.01, 11.09, 27.11], [2.01, 16.39, 27.29], [0.0, 17.8, 28.5], [4.02, 13.45, 29.49], [2.0, 14.82, 30.76], [2.06, 9.99, 30.91], [3.99, 11.6, 32.1], [-0.01, 16.93, 32.22], [2.08, 13.54, 33.13], [2.04, 19.05, 33.2], [4.01, 10.36, 34.45], [-0.12, 15.45, 34.33], [2.27, 17.16, 35.78], [1.19, 4.59, 48.49], [1.18, 6.6, 47.78], [0.18, 5.6, 46.05], [0.17, 7.6, 45.2], [1.18, 4.6, 43.52], [1.18, 6.6, 42.67], [0.18, 5.6, 41.0], [0.18, 7.6, 40.15], [3.2, 6.64, 38.49], [1.19, 6.57, 37.72], [1.19, 8.6, 48.49], [1.18, 10.61, 47.78], [0.18, 9.61, 46.05], [0.17, 11.61, 45.2], [1.18, 8.61, 43.52], [1.18, 10.61, 42.67], [0.18, 9.61, 40.99], [0.17, 11.61, 40.16], [3.2, 10.62, 38.44], [1.18, 10.6, 37.83], [3.2, 6.6, 48.49], [3.19, 8.6, 47.78], [2.19, 7.6, 46.05], [2.18, 9.6, 45.2], [3.19, 6.6, 43.52], [3.19, 8.6, 42.67], [2.19, 7.61, 41.0], [2.19, 9.61, 40.15], [1.19, 8.64, 38.46], [3.19, 8.58, 37.82], [1.19, 12.61, 48.49], [1.18, 14.61, 47.78], [0.18, 13.62, 46.05], [0.17, 15.62, 45.2], [1.18, 12.62, 43.52], [1.18, 14.62, 42.67], [0.17, 13.62, 40.99], [0.16, 15.62, 40.15], [3.18, 14.59, 38.44], [1.17, 14.61, 37.84], [3.2, 10.61, 48.49], [3.19, 12.61, 47.78], [2.19, 11.61, 46.05], [2.18, 13.61, 45.2], [3.19, 10.61, 43.52], [3.19, 12.61, 42.67], [2.18, 11.61, 40.99], [2.18, 13.61, 40.16], [1.19, 12.61, 38.45], [3.18, 12.63, 37.85], [1.19, 16.62, 48.49], [1.18, 18.62, 47.78], [0.18, 17.63, 46.05], [0.17, 19.63, 45.2], [1.18, 16.62, 43.52], [1.18, 18.62, 42.67], [0.17, 17.62, 40.99], [0.18, 19.63, 40.16], [3.19, 18.65, 38.47], [1.17, 18.62, 37.83], [3.2, 14.62, 48.49], [3.19, 16.62, 47.78], [2.19, 15.62, 46.05], [2.18, 17.62, 45.2], [3.19, 14.62, 43.52], [3.19, 16.62, 42.67], [2.18, 15.62, 40.99], [2.18, 17.62, 40.15], [1.16, 16.62, 38.45], [3.14, 16.64, 37.69], [1.19, 0.59, 48.49], [1.18, 2.59, 47.78], [0.18, 1.59, 46.05], [0.17, 3.59, 45.2], [1.18, 0.59, 43.52], [1.18, 2.59, 42.67], [0.17, 1.59, 41.0], [0.18, 3.59, 40.16], [3.19, 2.56, 38.47], [1.2, 2.63, 37.81], [3.2, 18.63, 48.49], [3.19, 0.58, 47.78], [2.19, 19.63, 46.05], [2.18, 1.59, 45.2], [3.19, 18.63, 43.52], [3.19, 0.58, 42.67], [2.19, 19.63, 40.99], [2.19, 1.59, 40.16], [1.18, 0.59, 38.45], [3.19, 0.59, 37.85], [3.2, 2.59, 48.49], [3.19, 4.59, 47.78], [2.19, 3.59, 46.05], [2.18, 5.6, 45.2], [3.19, 2.59, 43.52], [3.19, 4.59, 42.67], [2.19, 3.59, 41.0], [2.19, 5.6, 40.16], [1.18, 4.57, 38.5], [3.21, 4.64, 37.73]], "largest_force_eV_per_A": 0.061}, "notes_on_the_results": {"warnings": ["The joined cell has rearranged, moving an atom of As in As₂Te₃ by 2.0 Å, and another search could end elsewhere."]}, "run_times": ["structure search with the learned potential PET-MAD and D3 (180 atoms): 381 s on 16 vCPUs (AMD EPYC).", "r²SCAN+rVV10 potentials and edges of a bulk crystal in our DFT code (10 atoms): 6 s on 16 vCPUs (AMD EPYC).", "HSE06 band edges of a bulk crystal in our DFT code (10 atoms): 19 s on 16 vCPUs (AMD EPYC).", "r²SCAN+rVV10 relaxation of a slab in our DFT code, 3 runs (80 to 180 atoms): 145 to 3,190 s each on 16 vCPUs (AMD EPYC).", "r²SCAN+rVV10 single point of a slab in our DFT code (180 atoms): 353 s on 60 vCPUs (Intel Xeon).", "r²SCAN+rVV10 single point of a slab in our DFT code, 2 runs (80 to 100 atoms): 111 to 192 s each on 16 vCPUs (AMD EPYC, Intel Xeon)."]}